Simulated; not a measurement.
{"formula": "Ba2La2Ge4O13", "space_group": "C2/c", "property": "orbital make-up of the electronic states", "method": {"name": "r²SCAN, with Löwdin's projections of the states", "program": "our DFT code", "known_error": "In our tests on 61 crystals, our DFT code and VASP agreed within 0.05 eV on a centre and 1 point on a share nine times in ten, but another choice of orbitals often changes a share by 10 to 60% of itself, and typically moves a centre by 0.1 eV, or by 0.3 for an early metal's d and 0.7 for a metal's p."}, "notes": ["Our DFT code projects the states on free atoms' orbitals, made orthogonal by Löwdin's method, and our own script averages over energy, so counts and shares are approximate.", "A shell's centre is the mean energy of the middle 80% of its filled states, over all its element's atoms, and its marks are the means around their 10% and 90% points. Its count includes its share of the bonds, so a formally empty shell has one too.", "What a shell has below the lowest energy that is counted, as in the 2s bands of N, O and F, is left out, so its count can be short.", "Energies are from the valence-band top, and states are counted down to −12 eV, or −17 for Ba 5p and Ge 4s. A shell may have gaps between its marks, so its centre is a mean and needn't be a level. Weight in a distant band can pull a mark far out, and the centre too.", "The shares of the highest filled and the lowest empty state are means over any states that are degenerate with them. Those within 0.3 eV can differ, since a flatter band nearby can outweigh that state.", "The empty d shell of Ba is projected on for the shares, and not for the counts.", "The d shells of Ba and La are wide enough to take in part of the neighbours' states, so their weight in the filled states can be too high.", "The f shell of La is empty in the free atom, so its count is mixed in from other states, and its weight in the filled states depends much on the projection.", "These states are calculated without spin–orbit coupling, which would split Ba 5p.", "The remaining notes are on the crystal's structure and ground state.", "The gap in r²SCAN is typically 20 to 30% too narrow, by our tests."], "caution": "Some of these results are doubtful; see the notes after them.", "values": {"filled_shells": {"Ba 5p": {"electrons_per_atom": 5.9, "centre_eV": -10.01, "lower_mark_eV": -10.1, "upper_mark_eV": -9.3}, "La 5d": {"electrons_per_atom": 1.1, "centre_eV": -2.13, "lower_mark_eV": -4.7, "upper_mark_eV": -0.7}, "La 4f": {"electrons_per_atom": 0.2, "centre_eV": -1.18, "lower_mark_eV": -3.7, "upper_mark_eV": -0.3}, "Ge 4s": {"electrons_per_atom": 0.5, "centre_eV": -6.45, "lower_mark_eV": -8.7, "upper_mark_eV": -4.6}, "Ge 4p": {"electrons_per_atom": 1.0, "centre_eV": -3.4, "lower_mark_eV": -5.2, "upper_mark_eV": -1.8}, "O 2p": {"electrons_per_atom": 5.0, "centre_eV": -1.69, "lower_mark_eV": -4.7, "upper_mark_eV": -0.3}}, "shares_within_0.3_eV_of_the_valence_band_top_percent": {"O 2p": 94, "Ba 5d": 1, "La 4f": 1, "La 5d": 1, "the rest": 3}, "shares_within_0.3_eV_of_the_conduction_band_bottom_percent": {"Ge 4s": 18, "O 2p": 14, "La 4f": 2, "La 5d": 1, "Ba 5d": 1, "Ge 4p": 1, "the rest": 63}, "shares_of_the_highest_filled_state_percent": {"O 2p": 96, "Ba 5d": 1, "the rest": 2}, "shares_of_the_lowest_empty_state_percent": {"Ge 4s": 17, "O 2p": 12, "La 4f": 2, "La 5d": 1, "Ba 5d": 1, "the rest": 68}}, "structure": {"cell": {"a": 13.435, "b": 5.482, "c": 18.108, "beta": 105.72}, "sites": [["Ba", "8f", 0.1564, 0.007, 0.3327], ["La", "8f", 0.1189, 0.0124, 0.0882], ["Ge", "8f", 0.0664, 0.4542, 0.6867], ["Ge", "8f", 0.1188, 0.4657, 0.4584], ["O", "4e", 0, 0.6786, 0.25], ["O", "8f", 0.0142, 0.343, 0.9036], ["O", "8f", 0.0706, 0.1681, 0.4621], ["O", "8f", 0.0753, 0.2341, 0.1938], ["O", "8f", 0.166, 0.4097, 0.049], ["O", "8f", 0.1753, 0.2736, 0.7], ["O", "8f", 0.2009, 0.4573, 0.3984]], "relaxed_in": "r²SCAN", "starting_structure": "a guess, made by putting other elements into another crystal's structure, and relaxing or resizing it with learned potentials"}, "ground_state": {"method": "r²SCAN", "program": "our DFT code", "energy_above_hull_meV_per_atom": 0, "magnetic_order": "none"}, "notes_on_the_results": {"notes": ["The highest energy at which Ba 5p holds most of the states is −9.86 eV, and the next band begins 2.05 eV above that.", "The rest of the states lies in shells that aren't named, such as most elements' outer s, or in no orbital, as between the atoms. At the conduction-band bottom it is so large that the named shells are a poor description. Most metals' empty p shells aren't projected on, so their neighbours' counts and shares take in part of that weight."]}, "run_times": {"this_property": ["Our DFT code, r²SCAN single point with density of states, 2 runs (42 atoms, 5×5×5 k-mesh, 11×11×11 k-mesh for the density of states): 8.5 to 8.6 min each on 16 vCPUs (AMD EPYC).", "Of these, the runs added for the analysis of the shells (methods run: r²SCAN) used 2.3 vCPU-hours.", "Of these, the runs added for the analysis of the band edges (methods run: r²SCAN) used 2.3 vCPU-hours.", "A calculation may also rest on runs that weren't added for it."]}}